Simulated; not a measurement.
{"material": "P6₃/mmc Cr₂AlC(0001) on I4/m Ga₂Te₅(121)", "family": "metals on semiconductors and insulators", "design": {"substrate": "Ga2Te5", "film": "Cr2AlC", "fit": 1}, "method": "One abrupt interface between two stoichiometric slabs in vacuum, at 0 K, with the film strained to the substrate. Indices are on the axes of each space group's standard setting. Each crystal was relaxed beforehand in r²SCAN+rVV10 in VASP. The learned potential PET-MAD ranked its faces and endings, and with D3 chose the arrangement, and but for magnetic metals and some other magnets set the film's thinning and inner displacements and each slab's far face, which DFT holds as they are. r²SCAN+rVV10 in our DFT code (PAW, 480 eV, dipole correction) relaxed up to 6 Å on each side of the interface, and the same atoms of each slab alone, for up to three pairs of endings. The values are those of the pair with the highest work of separation less the cost of its two cuts, which is the potential's less what the bare slabs gain in DFT. Band edges are those of the unstrained bulk crystals in HSE06, plus any spin–orbit shift from r²SCAN in VASP, lined up by the atoms' potentials in each slab's middle, and followed to the interface along any field there.", "check_against_measurements": {"summary": "The barriers were compared with published measurements on 249 pairs, whatever face was measured and with a pair's two barriers related by its measured gap, and were 0.45 eV off for electrons and 0.53 for holes (root mean square), with the largest misses on wide gaps. Their differences between two substrates under one metal beat predicting none, though for electrons only narrowly without the gaps of over 5 eV, but those between two metals on one substrate didn't: they were 0.44 eV off against 0.38, though 70% of those measured at 0.2 eV or more had the right sign. The works were compared with those of 62 pairs, mostly from liquid drops on ceramics or glass and then raised by 28% (the median by which the solid metals' calculated surface energies exceed their liquids' measured surface tensions), and were 0.76 J/m² too high on average, most of all on nitrides, SiC and diamond, and their differences were worse than predicting none (1.04 against 0.54 J/m²). The dipole is unchecked. Where two metals' barriers were calculated to differ by 0.65 eV or more, the measured difference was typically a third of that, so a ranking of metals is the calculation's, and may not hold in real contacts. The 25 electron barriers that were calculated at 0.6 eV or less, with 1.5 eV or more for holes, were 0.5 eV too low on average. About a fifth of the library was added after this comparison: most of its magnets, ordered alloys and semimetals, every crystal of over 24 atoms, and those with Pr, Nd or a noble gas. Eleven electron barriers with those metals, seven of them Cr's, were then 0.77 eV off, or 0.43 without Cr on BN, which was 2.2 eV too low. Three more were stopped unfinished.", "properties": {"electron barrier": {"bar": "missed, with an error in a change of substrate of 0.63 eV, against a bar of 0.40 and 1.31 for predicting no change", "least_change_taken_as_resolved": "0.65 eV"}, "hole barrier": {"bar": "missed, with an error in a change of substrate of 0.80 eV, against a bar of 0.40 and 1.71 for predicting no change", "least_change_taken_as_resolved": "0.8 eV"}}, "failed": {"a barrier's change between two metals on one substrate": "an error of 0.44 eV, against a bar of 0.40 and 0.38 for predicting no change", "work of separation": "an error in a change of 1.04 J/m², against a bar of 0.45 and 0.54 for predicting no change"}}, "known_limit": "Against measurements of liquid metals on crystals with a gap, this method's works of separation did worse than predicting no change. They are those of ideal, clean faces, and can be many times the measured ones, above all on diamond, SiC and nitrides.", "warnings": ["Cr₂AlC is taken to have no magnetic order, and so has no spin here, whether or not r²SCAN would give it a moment.", "Nothing tests how far the two crystals would react in time, or whether this interface could be grown. Other faces, endings or oxygen contents can give very different values."], "caution": "Some of these results are doubtful; see the notes after them.", "substrate": {"formula": "Ga2Te5", "space_group": "I4/m", "lattice_lengths_A": [8.016, 8.016, 6.861], "face": "(121)", "cells_in_the_ending": 1, "outer_planes_before_relaxing": "Ga, Te at 0.3 Å, Te₃ at 0.8 Å, Te at 1.3 Å", "on_the_relaxed_bare_face": "each element's outermost atom lies at a depth of 0.0 Å for Te and 0.7 Å for Ga", "hse06_gap_eV": 1.5, "r2scan_rvv10_gap_without_spin_orbit_coupling_eV": 1.18, "spin_orbit_coupling_included": true, "bare_ionisation_energy_eV": 5.74, "bare_electron_affinity_eV": 4.24}, "film": {"formula": "Cr2AlC", "space_group": "P6_3/mmc", "lattice_lengths_A": [2.824, 2.824, 12.603], "face": "(0001)", "cells_in_the_ending": 1, "outer_planes_before_relaxing": "Cr, C at 1.1 Å, Cr at 2.1 Å", "on_the_relaxed_bare_face": "each element's outermost atom lies at a depth of 0.0 Å for Cr, 1.0 Å for C and 4.1 Å for Al", "note": "The lattice lengths are the unstrained crystal's, and the bare levels the strained film's.", "bare_work_function_eV": 4.64}, "fit": "19 cells of Cr₂AlC(0001) on 2 of Ga₂Te₅(121), with [7-5-20] along [10-1], in 138.8 Å² and 250 atoms; the film is strained by +4.6% and +1.1% in the plane and −2.3% along its normal", "values": {"electron_barrier_eV": 0.75, "hole_barrier_eV": 0.75, "work_of_separation_J_per_m2": 2.94, "shortest_distance_across_A": 2.49, "interface_dipole_eV": -0.35}, "standard_errors": {}, "definitions": {"electron_barrier_eV": "The substrate's conduction edge less the Fermi level.", "hole_barrier_eV": "The Fermi level less the substrate's valence edge.", "work_of_separation_J_per_m2": "The energy to part the interface into two relaxed slabs, with the film still strained.", "shortest_distance_across_A": "The shortest distance between an atom of the substrate and one of the film.", "interface_dipole_eV": "How far joining raises the film's levels against the substrate's, from where a common vacuum level puts them."}, "search": ["the learned potential PET-MAD, with D3's dispersion, relaxed 32 placings of 2 pairs of endings, and has a work of separation of 2.98 J/m² for this one", "Ga₂Te₅ ends, before relaxing and in one cell of its face, in Ga, Te at 0.3 Å, Te₃ at 0.8 Å, Te at 1.3 Å", "Cr₂AlC ends, before relaxing and in one cell of its face, in Cr, C at 1.1 Å, Cr at 2.1 Å"], "other_endings": [], "bonding": "shortest distance across 2.49 Å (Cr–Te, the film's atom first); contacts within 1.17 times their covalent radii and 0.7 Å of both atoms' shortest: Cr–Te 21.6 per nm² at 2.49–2.81 Å, Cr–Ga 6.5 per nm² at 2.54–2.71 Å", "structure": {"cell_A": [[1.297, 10.472, 0.0], [-13.251, 0.0, 0.0], [0.0, 0.0, 46.08]], "symbols": "Ga Te Te Te Te Te Ga Ga Te Te Te Te Te Ga Ga Te Te Te Te Te Ga Ga Te Te Te Te Te Ga Ga Te Te Te Te Te Ga Ga Te Te Te Te Te Ga Ga Te Te Te Te Te Ga Ga Te Te Te Te Te Ga Ga Te Te Te Te Te Ga Ga Te Te Te Te Te Ga Ga Te Te Te Te Te Ga Ga Te Te Te Te Te Ga Ga Te Te Te Te Te Ga Ga Te Te Te Te Te Ga Al Cr C Cr Al Cr C Cr Al Cr C Cr Al Cr C Cr Al Cr C Cr Al Cr C Cr Al Cr C Cr Al Cr C Cr Al Cr C Cr Al Cr C Cr Al Cr C Cr Al Cr C Cr Al Cr C Cr Al Cr C Cr Al Cr C Cr Al Cr C Cr Al Cr C Cr Al Cr C Cr Al Cr C Cr Al Cr C Cr Al Cr C Cr Al Cr C Cr Al Cr C Cr Al Cr C Cr Al Cr C Cr Al Cr C Cr Al Cr C Cr Al Cr C Cr Al Cr C Cr Al Cr C Cr Al Cr C Cr Al Cr C Cr Al Cr C Cr Al Cr C Cr Al Cr C Cr Al Cr C Cr Al Cr C Cr Al Cr C Cr", "substrate_atoms": 98, "positions_from_the_learned_potential_A": [[-0.13, 5.46, 7.49], [-2.51, 6.01, 6.78], [-3.81, 0.03, 7.21], [-0.94, 1.81, 7.53], [-5.25, 3.42, 7.34], [-5.69, 7.82, 7.87], [-1.72, 8.17, 8.02], [-4.53, 0.23, 9.68], [-0.58, 0.56, 10.0], [-0.73, 4.99, 10.44], [-4.85, 6.8, 10.6], [-2.36, 8.41, 10.64], [-3.79, 2.4, 11.02], [0.24, 2.73, 11.34], [-1.54, 5.2, 12.93], [-4.15, 5.51, 13.23], [-4.27, 9.96, 13.6], [-3.07, 1.2, 13.73], [-0.57, 2.92, 13.86], [-0.7, 7.36, 14.22], [-3.31, 7.67, 14.52], [-5.09, 10.14, 16.11], [-1.07, 10.45, 16.41], [-2.5, 4.42, 16.78], [-0.0, 6.14, 16.9], [-4.13, 7.85, 17.03], [-5.55, 1.82, 17.4], [-1.54, 2.13, 17.7], [-3.31, 4.6, 19.29], [-5.92, 4.91, 19.59], [0.57, 9.36, 19.95], [-4.85, 0.6, 20.08], [-2.35, 2.32, 20.21], [-2.48, 6.76, 20.57], [-5.09, 7.07, 20.88], [-0.17, 9.71, 22.44], [-2.77, 9.86, 22.9], [-4.72, 3.59, 24.25], [-1.44, 5.68, 23.55], [0.83, 7.36, 23.44], [-0.66, 1.32, 24.05], [-3.27, 1.51, 24.23], [-5.14, 3.33, 26.86], [-2.11, 3.77, 26.83], [-0.31, 7.55, 26.92], [-4.64, 9.59, 26.87], [-3.12, 0.63, 26.92], [-4.08, 6.33, 26.81], [0.54, 4.54, 26.85], [-6.76, 5.46, 7.49], [-9.14, 6.01, 6.78], [-10.44, 0.03, 7.21], [-7.57, 1.81, 7.53], [-11.88, 3.42, 7.34], [0.94, 7.82, 7.87], [-8.35, 8.17, 8.02], [-11.16, 0.23, 9.68], [-7.21, 0.56, 10.0], [-7.35, 4.99, 10.44], [-11.47, 6.8, 10.6], [-8.98, 8.41, 10.64], [-10.42, 2.4, 11.02], [-6.39, 2.73, 11.34], [-8.16, 5.2, 12.93], [-10.77, 5.51, 13.23], [-10.9, 9.96, 13.6], [-9.7, 1.2, 13.73], [-7.2, 2.92, 13.86], [-7.33, 7.36, 14.22], [-9.94, 7.67, 14.52], [-11.71, 10.14, 16.11], [-7.7, 10.45, 16.41], [-9.12, 4.42, 16.78], [-6.63, 6.14, 16.9], [-10.75, 7.85, 17.03], [-12.18, 1.82, 17.4], [-8.16, 2.13, 17.7], [-9.94, 4.6, 19.29], [-12.55, 4.91, 19.59], [-6.05, 9.36, 19.95], [-11.47, 0.6, 20.08], [-8.98, 2.32, 20.21], [-9.1, 6.76, 20.57], [-11.71, 7.07, 20.88], [-6.91, 9.51, 22.45], [-9.54, 9.72, 22.82], [-10.68, 3.92, 23.09], [-7.76, 5.79, 24.23], [-5.62, 7.41, 23.48], [-7.41, 1.09, 23.78], [-9.93, 1.55, 23.73], [0.33, 3.9, 24.39], [-7.88, 2.67, 26.77], [-7.66, 8.77, 26.84], [-10.89, 9.58, 26.91], [-11.1, 2.08, 26.81], [-10.03, 5.49, 26.81], [-7.04, 5.76, 26.82], [-10.65, 9.9, 39.3], [-11.95, 8.79, 37.17], [-10.38, 8.24, 36.15], [-10.64, 9.9, 35.1], [-11.9, 8.81, 33.07], [-10.63, 9.91, 31.01], [-10.43, 8.25, 30.03], [-12.05, 8.71, 28.99], [-0.51, 1.63, 39.3], [-1.81, 0.52, 37.17], [1.05, 10.45, 36.15], [-0.5, 1.63, 35.1], [-1.78, 0.57, 33.05], [-0.44, 1.63, 30.93], [1.05, 10.4, 29.98], [-1.85, 0.45, 29.05], [0.53, 4.39, 39.3], [-0.77, 3.28, 37.17], [-12.46, 2.73, 36.15], [0.54, 4.38, 35.1], [-0.75, 3.28, 33.02], [-12.67, 4.34, 30.96], [-12.43, 2.71, 29.85], [-0.76, 3.35, 28.95], [-11.68, 7.14, 39.3], [0.27, 6.04, 37.17], [-11.42, 5.49, 36.15], [-11.68, 7.14, 35.1], [0.27, 6.0, 33.05], [-11.68, 7.13, 31.08], [-11.42, 5.5, 29.99], [0.26, 6.09, 29.0], [-3.37, 1.08, 39.3], [-3.37, 10.44, 37.17], [-1.81, 9.9, 36.15], [-3.36, 1.08, 35.1], [-4.66, 0.0, 33.04], [-3.37, 1.14, 31.0], [-1.81, 9.88, 30.08], [-3.32, 10.4, 28.96], [-2.33, 3.83, 39.3], [-3.63, 2.73, 37.17], [-2.07, 2.18, 36.15], [-2.32, 3.83, 35.1], [-3.63, 2.76, 33.02], [-2.36, 3.83, 30.93], [-2.03, 2.17, 29.93], [-3.56, 2.64, 28.78], [-1.29, 6.59, 39.3], [-2.59, 5.48, 37.17], [-1.03, 4.94, 36.15], [-1.28, 6.59, 35.1], [-2.61, 5.46, 33.04], [-1.35, 6.53, 31.02], [-1.02, 4.94, 29.96], [-2.61, 5.5, 28.86], [-0.25, 9.35, 39.3], [-1.55, 8.24, 37.17], [0.01, 7.69, 36.15], [-0.24, 9.34, 35.1], [-1.55, 8.23, 33.07], [-0.23, 9.35, 31.09], [-0.03, 7.66, 30.15], [-1.5, 8.24, 29.06], [-6.23, 0.53, 39.3], [-6.23, 9.89, 37.17], [-4.67, 9.34, 36.15], [-6.22, 0.53, 35.1], [-6.21, 9.93, 33.03], [-6.23, 0.58, 30.93], [-4.69, 9.37, 30.03], [-6.26, 9.76, 28.91], [-5.19, 3.28, 39.3], [-6.49, 2.18, 37.17], [-4.93, 1.63, 36.15], [-5.18, 3.28, 35.1], [-6.46, 2.21, 33.0], [-5.14, 3.32, 30.86], [-4.91, 1.63, 29.88], [-6.48, 2.23, 28.87], [-4.15, 6.04, 39.3], [-5.45, 4.93, 37.17], [-3.89, 4.38, 36.15], [-4.14, 6.04, 35.1], [-5.43, 4.93, 33.01], [-4.15, 6.03, 30.94], [-3.88, 4.39, 29.82], [-5.43, 5.05, 28.77], [-3.11, 8.79, 39.3], [-4.41, 7.69, 37.17], [-2.85, 7.14, 36.15], [-3.1, 8.79, 35.1], [-4.4, 7.67, 33.04], [-3.14, 8.78, 31.03], [-2.87, 7.16, 29.94], [-4.41, 7.78, 28.91], [-7.79, 10.45, 39.3], [-9.09, 9.34, 37.17], [-7.53, 8.79, 36.15], [-7.78, 10.45, 35.1], [-9.05, 9.38, 33.04], [-9.08, 0.04, 30.91], [-7.56, 8.8, 30.04], [-9.15, 9.25, 28.94], [-8.05, 2.73, 39.3], [-9.35, 1.63, 37.17], [-7.78, 1.08, 36.15], [-8.04, 2.73, 35.1], [-9.31, 1.65, 33.01], [-8.01, 2.75, 30.89], [-7.78, 1.06, 29.81], [-9.33, 1.72, 28.82], [-7.01, 5.49, 39.3], [-8.31, 4.38, 37.17], [-6.74, 3.83, 36.15], [-7.0, 5.49, 35.1], [-8.27, 4.38, 33.01], [-6.98, 5.47, 30.91], [-6.72, 3.88, 29.82], [-8.33, 4.46, 28.79], [-5.97, 8.24, 39.3], [-7.27, 7.14, 37.17], [-5.71, 6.59, 36.15], [-5.96, 8.24, 35.1], [-7.24, 7.12, 33.04], [-5.96, 8.24, 31.0], [-5.71, 6.63, 29.9], [-7.31, 7.21, 28.93], [-10.9, 2.18, 39.3], [-12.2, 1.08, 37.17], [-10.64, 0.53, 36.15], [-10.89, 2.18, 35.1], [-12.16, 1.11, 33.03], [-10.88, 2.19, 30.9], [-10.63, 0.51, 29.86], [-12.18, 0.94, 28.87], [-9.87, 4.94, 39.3], [-11.17, 3.83, 37.17], [-9.6, 3.28, 36.15], [-9.86, 4.94, 35.1], [-11.13, 3.82, 33.02], [-9.83, 4.91, 30.96], [-9.59, 3.3, 29.87], [-11.16, 3.89, 28.82], [-8.83, 7.69, 39.3], [-10.13, 6.59, 37.17], [-8.56, 6.04, 36.15], [-8.82, 7.69, 35.1], [-10.09, 6.57, 33.06], [-8.82, 7.7, 31.04], [-8.56, 6.07, 29.96], [-10.15, 6.62, 29.04]], "relaxed_positions_A": [[-0.13, 5.46, 7.49], [-2.51, 6.01, 6.78], [-3.81, 0.03, 7.21], [-0.94, 1.81, 7.53], [-5.25, 3.42, 7.34], [-5.69, 7.82, 7.87], [-1.72, 8.17, 8.02], [-4.53, 0.23, 9.68], [-0.58, 0.56, 10.0], [-0.73, 4.99, 10.44], [-4.85, 6.8, 10.6], [-2.36, 8.41, 10.64], [-3.79, 2.4, 11.02], [0.24, 2.73, 11.34], [-1.54, 5.2, 12.93], [-4.15, 5.51, 13.23], [-4.27, 9.96, 13.6], [-3.07, 1.2, 13.73], [-0.57, 2.92, 13.86], [-0.7, 7.36, 14.22], [-3.31, 7.67, 14.52], [-5.09, 10.14, 16.11], [-1.07, 10.45, 16.41], [-2.5, 4.42, 16.78], [0.0, 6.14, 16.9], [-4.13, 7.85, 17.03], [-5.55, 1.82, 17.4], [-1.54, 2.13, 17.7], [-3.31, 4.6, 19.29], [-5.92, 4.91, 19.59], [0.57, 9.36, 19.95], [-4.85, 0.6, 20.08], [-2.35, 2.32, 20.21], [-2.48, 6.76, 20.57], [-5.09, 7.07, 20.88], [-0.14, 9.71, 22.45], [-2.74, 9.84, 22.89], [-4.69, 3.57, 24.34], [-1.36, 5.76, 23.79], [0.89, 7.37, 23.47], [-0.66, 1.32, 24.05], [-3.24, 1.47, 24.22], [-5.12, 3.27, 26.94], [-2.07, 3.74, 26.92], [-0.24, 7.6, 26.99], [-4.61, 9.54, 26.92], [-3.1, 0.66, 26.98], [-4.03, 6.3, 26.89], [0.58, 4.49, 26.99], [-6.76, 5.46, 7.49], [-9.14, 6.01, 6.78], [-10.44, 0.03, 7.21], [-7.57, 1.81, 7.53], [-11.88, 3.42, 7.34], [0.94, 7.82, 7.87], [-8.35, 8.17, 8.02], [-11.16, 0.23, 9.68], [-7.21, 0.56, 10.0], [-7.35, 4.99, 10.44], [-11.47, 6.8, 10.6], [-8.98, 8.41, 10.64], [-10.42, 2.4, 11.02], [-6.39, 2.73, 11.34], [-8.16, 5.2, 12.93], [-10.77, 5.51, 13.23], [-10.9, 9.96, 13.6], [-9.7, 1.2, 13.73], [-7.2, 2.92, 13.86], [-7.33, 7.36, 14.22], [-9.94, 7.67, 14.52], [-11.71, 10.14, 16.11], [-7.7, 10.45, 16.41], [-9.12, 4.42, 16.78], [-6.63, 6.14, 16.9], [-10.75, 7.85, 17.03], [-12.18, 1.82, 17.4], [-8.16, 2.13, 17.7], [-9.94, 4.6, 19.29], [-12.55, 4.91, 19.59], [-6.05, 9.36, 19.95], [-11.47, 0.6, 20.08], [-8.98, 2.32, 20.21], [-9.1, 6.76, 20.57], [-11.71, 7.07, 20.88], [-6.89, 9.5, 22.46], [-9.52, 9.76, 22.8], [-10.7, 3.93, 23.1], [-7.69, 5.76, 24.35], [-5.61, 7.39, 23.5], [-7.37, 1.09, 23.77], [-9.86, 1.59, 23.59], [0.4, 3.96, 24.56], [-7.9, 2.58, 26.86], [-7.67, 8.69, 26.92], [-10.89, 9.64, 26.99], [-11.09, 2.08, 26.91], [-10.0, 5.43, 26.9], [-7.0, 5.69, 26.93], [-10.64, 9.89, 39.36], [-11.94, 8.79, 37.23], [-10.38, 8.24, 36.2], [-10.63, 9.89, 35.15], [-11.89, 8.8, 33.13], [-10.62, 9.9, 31.09], [-10.4, 8.23, 30.08], [-11.98, 8.75, 29.06], [-0.5, 1.62, 39.36], [-1.81, 0.52, 37.23], [1.05, 10.44, 36.2], [-0.49, 1.62, 35.15], [-1.77, 0.56, 33.12], [-0.45, 1.63, 31.02], [1.05, 10.41, 30.05], [-1.82, 0.47, 29.11], [0.53, 4.38, 39.36], [-0.77, 3.28, 37.23], [-12.45, 2.73, 36.2], [0.54, 4.38, 35.15], [-0.74, 3.28, 33.1], [-12.66, 4.35, 31.04], [-12.43, 2.72, 29.96], [-0.75, 3.32, 29.03], [-11.68, 7.14, 39.36], [0.27, 6.03, 37.23], [-11.42, 5.48, 36.2], [-11.67, 7.14, 35.15], [0.29, 6.01, 33.12], [-11.68, 7.11, 31.12], [-11.42, 5.5, 30.04], [0.25, 6.07, 29.05], [-3.36, 1.07, 39.36], [-3.37, 10.44, 37.23], [-1.8, 9.89, 36.2], [-3.35, 1.07, 35.15], [-4.65, -0.02, 33.1], [-3.37, 1.11, 31.06], [-1.79, 9.87, 30.09], [-3.31, 10.42, 28.99], [-2.32, 3.83, 39.36], [-3.62, 2.72, 37.23], [-2.06, 2.18, 36.2], [-2.31, 3.83, 35.15], [-3.62, 2.75, 33.09], [-2.36, 3.8, 31.01], [-2.03, 2.15, 30.02], [-3.54, 2.63, 28.84], [-1.29, 6.58, 39.36], [-2.59, 5.48, 37.23], [-1.02, 4.93, 36.2], [-1.28, 6.58, 35.15], [-2.6, 5.46, 33.1], [-1.34, 6.5, 31.07], [-1.02, 4.92, 30.02], [-2.6, 5.47, 28.94], [-0.25, 9.34, 39.36], [-1.55, 8.24, 37.23], [0.02, 7.69, 36.2], [-0.24, 9.34, 35.15], [-1.54, 8.22, 33.13], [-0.24, 9.35, 31.14], [-0.0, 7.66, 30.17], [-1.48, 8.2, 29.12], [-6.22, 0.52, 39.36], [-6.22, 9.89, 37.23], [-4.66, 9.34, 36.2], [-6.21, 0.52, 35.15], [-6.19, 9.91, 33.08], [-6.22, 0.56, 30.99], [-4.65, 9.35, 30.04], [-6.2, 9.82, 28.93], [-5.18, 3.28, 39.36], [-6.48, 2.17, 37.23], [-4.92, 1.62, 36.2], [-5.17, 3.28, 35.15], [-6.44, 2.19, 33.07], [-5.14, 3.3, 30.92], [-4.91, 1.62, 29.94], [-6.49, 2.19, 28.94], [-4.14, 6.03, 39.36], [-5.44, 4.93, 37.23], [-3.88, 4.38, 36.2], [-4.13, 6.03, 35.15], [-5.42, 4.92, 33.07], [-4.16, 6.0, 31.0], [-3.86, 4.38, 29.9], [-5.4, 5.02, 28.82], [-3.1, 8.79, 39.36], [-4.41, 7.68, 37.23], [-2.84, 7.14, 36.2], [-3.09, 8.79, 35.15], [-4.39, 7.67, 33.1], [-3.12, 8.79, 31.07], [-2.84, 7.13, 30.03], [-4.34, 7.72, 28.97], [-7.78, 10.44, 39.36], [-9.08, 9.34, 37.23], [-7.52, 8.79, 36.2], [-7.77, 10.44, 35.15], [-9.02, 9.36, 33.1], [-9.08, -0.0, 30.98], [-7.52, 8.81, 30.03], [-9.16, 9.27, 28.97], [-8.04, 2.73, 39.36], [-9.34, 1.62, 37.23], [-7.78, 1.07, 36.2], [-8.03, 2.73, 35.15], [-9.29, 1.64, 33.08], [-8.02, 2.75, 30.96], [-7.77, 1.04, 29.92], [-9.32, 1.67, 28.89], [-7.0, 5.48, 39.36], [-8.3, 4.38, 37.23], [-6.74, 3.83, 36.2], [-6.99, 5.48, 35.15], [-8.25, 4.37, 33.08], [-6.97, 5.46, 30.95], [-6.72, 3.84, 29.88], [-8.32, 4.42, 28.84], [-5.96, 8.24, 39.36], [-7.26, 7.13, 37.23], [-5.7, 6.58, 36.2], [-5.95, 8.24, 35.15], [-7.22, 7.12, 33.1], [-5.95, 8.23, 31.02], [-5.7, 6.61, 29.95], [-7.29, 7.18, 29.01], [-10.9, 2.18, 39.36], [-12.2, 1.07, 37.23], [-10.64, 0.52, 36.2], [-10.89, 2.17, 35.15], [-12.15, 1.1, 33.1], [-10.87, 2.18, 30.99], [-10.63, 0.5, 29.94], [-12.19, 0.97, 28.95], [-9.86, 4.93, 39.36], [-11.16, 3.83, 37.23], [-9.6, 3.28, 36.2], [-9.85, 4.93, 35.15], [-11.12, 3.82, 33.09], [-9.81, 4.89, 31.02], [-9.58, 3.27, 29.94], [-11.13, 3.88, 28.91], [-8.82, 7.69, 39.36], [-10.12, 6.58, 37.23], [-8.56, 6.03, 36.2], [-8.81, 7.69, 35.15], [-10.07, 6.56, 33.11], [-8.8, 7.7, 31.07], [-8.55, 6.05, 30.01], [-10.13, 6.59, 29.12]], "largest_force_eV_per_A": 0.055}, "notes_on_the_results": {"warnings": ["The joined cell has rearranged, moving an atom of Ga in Ga₂Te₅ by 2.1 Å, and another search could end elsewhere."]}, "run_times": ["structure search with the learned potential PET-MAD and D3 (250 atoms): 558 s on 16 vCPUs (AMD EPYC).", "r²SCAN+rVV10 potentials and edges of a bulk crystal in our DFT code (7 atoms): 7 s on 16 vCPUs (Intel Xeon).", "HSE06 band edges of a bulk crystal in our DFT code (7 atoms): 8 s on 16 vCPUs (AMD EPYC).", "r²SCAN+rVV10 relaxation of a slab in our DFT code, 3 runs (98 to 250 atoms): 184 to 2,389 s each on 16 vCPUs (AMD EPYC).", "r²SCAN+rVV10 single point of a slab in our DFT code (250 atoms): 1,021 s on 60 vCPUs (Intel Xeon).", "r²SCAN+rVV10 single point of a slab in our DFT code, 2 runs (98 to 152 atoms): 222 to 235 s each on 16 vCPUs (AMD EPYC)."]}